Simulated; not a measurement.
{"material": "I-43d Bi₄Ge₃O₁₂(100) on I-42m Cu₂ZnGeS₄(001)", "family": "junctions of semiconductors and insulators", "design": {"substrate": "Cu2ZnGeS4", "film": "Bi4Ge3O12", "fit": 1}, "method": "One abrupt interface between two stoichiometric slabs in vacuum, at 0 K, with the film strained to the substrate. Indices are on the axes of each space group's standard setting. Each crystal was relaxed beforehand in r²SCAN+rVV10 in VASP. The learned potential PET-MAD ranked its faces and endings, and with D3 chose the arrangement, and but for magnetic metals and some other magnets set the film's thinning and inner displacements and each slab's far face, which DFT holds as they are. r²SCAN+rVV10 in our DFT code (PAW, 480 eV, dipole correction) relaxed up to 6 Å on each side of the interface, and the same atoms of each slab alone, for up to three pairs of endings. The values are those of the pair with the highest work of separation less the cost of its two cuts, which is the potential's less what the bare slabs gain in DFT. That pair's bare film is then compared, by its shape, with a table, made once beforehand, of the substrates that this library's calculations relaxed for the same cut of its face. Here the most like of them lies clearly above the lowest in a cell that tiles this one, of those with no more paired anions. So the film is also started from that lowest slab, strained to fit, and relaxed and run in the same way as the search's. It ends 0.06 J/m² lower, so the work of separation, the film's bare levels and the dipole are that film's. The field that carries the film's band edges to the interface in the joined cell is still fitted with the search's own film. Band edges are those of the unstrained bulk crystals in HSE06, plus any spin–orbit shift, lined up by the atoms' potentials in each slab's middle, and followed to the interface along any field there. The spin–orbit shifts of Bi₄Ge₃O₁₂ are HSE06's own, on that build. They're how far the whole zone's edges move, against the mean potential, when the coupling is turned on. The spin–orbit shifts of Cu₂ZnGeS₄ are from r²SCAN in VASP.", "check_against_measurements": {"summary": "The valence offsets were compared with published measurements on 103 pairs, whatever face was measured, and the conduction offsets on 40, many of them derived from measured gaps. They were 0.91 and 0.93 eV off (root mean square). Half of the valence offsets were within 0.38 eV, but 19 missed by over 1 eV, and the worst by 3.9 eV. Sorted afterwards, those with a face that is said to be made neutral by a partly filled plane, or with a warning of a field, did no better than predicting no change, and those with a gap of over 6 eV were about 1.2 eV off. The work and the dipole are unchecked. About a fifth of the library was added after this comparison: most of its magnets, ordered alloys and semimetals, every crystal of over 24 atoms, and those with Pr, Nd or a noble gas.", "properties": {"valence offset": {"bar": "missed, with a mean error in a change of 0.92 eV, against a bar of 0.35 and 1.76 for predicting no change", "least_change_taken_as_resolved": "0.95 eV"}, "conduction offset": {"bar": "missed, with a mean error in a change of 0.70 eV, against a bar of 0.35 and 1.42 for predicting no change", "least_change_taken_as_resolved": "0.95 eV"}}}, "known_limit": "Our DFT code often warns that a k-mesh, which is shifted off Γ, lacks the crystal's symmetry. For 107 bulk crystals with that warning, the HSE06 gaps were within 0.1 eV of VASP's. Its effect on the slabs is untested.", "warnings": ["Only those faces of Bi₄Ge₃O₁₂ that have small cells were tried, so it may have one of lower energy.", "Nothing tests how far the two crystals would react in time, or whether this interface could be grown. Other faces, endings or oxygen contents can give very different values."], "caution": "Some of these results are doubtful; see the notes after them.", "substrate": {"formula": "Cu2ZnGeS4", "space_group": "I-42m", "lattice_lengths_A": [5.262, 5.262, 10.58], "face": "(001)", "cells_in_the_ending": 1, "outer_planes_before_relaxing": "Cu, S₂ at 1.3 Å, ZnGe at 2.6 Å (the cut goes through a plane of Cu₂, and leaves it partly filled, with Cu)", "on_the_relaxed_bare_face": "each element's outermost atom lies at a depth of 0.0 Å for Cu, 0.3 Å for S, 1.6 Å for Zn and 1.7 Å for Ge", "hse06_gap_eV": 1.66, "r2scan_rvv10_gap_without_spin_orbit_coupling_eV": 0.8, "spin_orbit_coupling_included": true, "bare_ionisation_energy_eV": 5.41, "bare_electron_affinity_eV": 3.75}, "film": {"formula": "Bi4Ge3O12", "space_group": "I-43d", "lattice_lengths_A": [10.468, 10.468, 10.468], "face": "(100)", "cells_in_the_ending": 1, "outer_planes_before_relaxing": "O, Ge at 1.3 Å, O₂ at 1.7 Å, Bi₂O₂ at 2.1 Å (the cut goes through a plane of GeO₄, and leaves it partly filled, with O)", "on_the_relaxed_bare_face": "each element's outermost atom lies at a depth of 0.0 Å for O, 0.5 Å for Bi and 0.8 Å for Ge", "note": "The lattice lengths are the unstrained crystal's, and the bare levels the strained film's.", "hse06_gap_eV": 4.44, "r2scan_rvv10_gap_without_spin_orbit_coupling_eV": 4.15, "spin_orbit_coupling_included": true, "bare_ionisation_energy_eV": 7.19, "bare_electron_affinity_eV": 2.75}, "fit": "1 cell of Bi₄Ge₃O₁₂(100) on 4 of Cu₂ZnGeS₄(001), with [010] along [100], in 110.8 Å² and 293 atoms; the film is strained by +0.5% and +0.5% in the plane and +0.1% along its normal", "values": {"valence_offset_eV": -2.27, "conduction_offset_eV": 0.51, "work_of_separation_J_per_m2": 0.46, "shortest_distance_across_A": 1.86, "interface_dipole_eV": null, "alignment": "straddling (type I), with the lower conduction edge in Cu₂ZnGeS₄ and the higher valence edge in Cu₂ZnGeS₄"}, "standard_errors": {}, "definitions": {"valence_offset_eV": "The film's valence edge less the substrate's.", "conduction_offset_eV": "The film's conduction edge less the substrate's.", "work_of_separation_J_per_m2": "The energy to part the interface into two relaxed slabs, with the film still strained.", "shortest_distance_across_A": "The shortest distance between an atom of the substrate and one of the film.", "interface_dipole_eV": "How far joining raises the film's levels against the substrate's, from where a common vacuum level puts them."}, "search": ["the learned potential PET-MAD, with D3's dispersion, relaxed 32 placings, and has a work of separation of 0.60 J/m² for this one, against its own bare slabs", "Cu₂ZnGeS₄ ends, before relaxing and in one cell of its face, in Cu, S₂ at 1.3 Å, ZnGe at 2.6 Å (the cut goes through a plane of Cu₂, and leaves it partly filled, with Cu)", "Bi₄Ge₃O₁₂ ends, before relaxing and in one cell of its face, in O, Ge at 1.3 Å, O₂ at 1.7 Å, Bi₂O₂ at 2.1 Å (the cut goes through a plane of GeO₄, and leaves it partly filled, with O)"], "other_endings": [], "bonding": "shortest distance across 1.86 Å (O–Cu, the film's atom first); contacts within 1.17 times their covalent radii and 0.7 Å of both atoms' shortest: O–Cu 3.6 per nm² at 1.86–2.07 Å, Ge–S 0.9 per nm² at 2.26 Å", "structure": {"cell_A": [[10.525, 0.0, 0.0], [0.0, 10.525, 0.0], [0.0, 0.0, 60.48]], "symbols": "Cu S S Zn Ge S S Cu Cu S S Zn Ge S S Cu Cu S S Zn Ge S S Cu Cu S S Zn Ge S S Cu Cu S S Zn Ge S S Cu Cu S S Zn Ge S S Cu Cu S S Zn Ge S S Cu Cu S S Zn Ge S S Cu Cu S S Zn Ge S S Cu Cu S S Zn Ge S S Cu Cu S S Zn Ge S S Cu Cu S S Zn Ge S S Cu Cu S S Zn Ge S S Cu Cu S S Zn Ge S S Cu Cu S S Zn Ge S S Cu Cu S S Zn Ge S S Cu Cu S S Zn Ge S S Cu Cu S S Zn Ge S S Cu Cu S S Zn Ge S S Cu Cu S S Zn Ge S S Cu O Ge O O O O Bi Bi Ge O O O Bi Bi O O O O Ge Ge O O O O Bi Bi Ge O O O O Bi Bi O O O O Ge Ge O O O O Bi Bi Ge O O O O Bi Bi O O O O Ge Ge O O O O Bi Bi Ge O O O O Bi Bi O O O O Ge Ge O O O O Bi Bi Ge O O O O Bi Bi O O O O Ge Ge O O O O Bi Bi Ge O O O O Bi Bi O O O O Ge Ge O O O O Bi Bi Ge O O O Bi Bi O O O O Ge O", "substrate_atoms": 160, "positions_from_the_learned_potential_A": [[2.62, 0.0, 7.2], [1.22, 1.54, 7.46], [4.03, 3.74, 7.46], [10.52, 0.0, 8.8], [2.63, 2.63, 8.84], [1.36, 3.93, 10.19], [3.9, 1.35, 10.19], [0.0, 2.63, 11.47], [2.63, 0.0, 11.5], [3.99, 3.99, 12.79], [1.28, 1.28, 12.79], [2.63, 2.63, 14.14], [0.0, 0.0, 14.14], [3.99, 1.28, 15.48], [1.28, 3.99, 15.48], [2.63, 0.0, 16.78], [0.0, 2.63, 16.78], [1.36, 1.36, 18.08], [3.91, 3.91, 18.08], [0.0, 0.0, 19.43], [2.63, 2.63, 19.43], [1.36, 3.91, 20.77], [3.91, 1.36, 20.77], [0.0, 2.63, 22.07], [2.63, 0.0, 22.07], [3.99, 3.99, 23.37], [1.28, 1.28, 23.37], [2.63, 2.63, 24.72], [0.0, 0.0, 24.72], [3.99, 1.28, 26.06], [1.28, 3.99, 26.06], [2.6, 0.03, 27.36], [0.03, 2.61, 27.38], [1.36, 1.36, 28.73], [3.93, 3.92, 28.65], [10.5, 10.49, 30.1], [2.78, 2.57, 30.01], [1.72, 4.08, 31.39], [4.08, 1.4, 31.38], [2.71, 6.44, 32.98], [2.62, 5.27, 7.2], [1.22, 6.8, 7.46], [4.03, 9.0, 7.46], [10.52, 5.27, 8.8], [2.63, 7.9, 8.84], [1.36, 9.19, 10.19], [3.9, 6.61, 10.19], [0.0, 7.89, 11.47], [2.63, 5.27, 11.5], [3.99, 9.25, 12.79], [1.28, 6.54, 12.79], [2.63, 7.89, 14.14], [0.0, 5.26, 14.14], [3.99, 6.54, 15.48], [1.28, 9.25, 15.48], [2.63, 5.26, 16.78], [0.0, 7.89, 16.78], [1.36, 6.62, 18.08], [3.91, 9.17, 18.08], [0.0, 5.26, 19.43], [2.63, 7.89, 19.43], [1.36, 9.17, 20.77], [3.91, 6.62, 20.77], [0.0, 7.89, 22.07], [2.63, 5.26, 22.07], [3.99, 9.25, 23.37], [1.28, 6.54, 23.37], [2.63, 7.89, 24.72], [0.0, 5.26, 24.72], [3.99, 6.54, 26.06], [1.28, 9.25, 26.06], [2.65, 5.25, 27.34], [0.03, 7.86, 27.39], [1.38, 6.56, 28.68], [3.86, 9.17, 28.64], [10.47, 5.27, 30.01], [2.63, 7.89, 30.03], [1.21, 8.92, 31.4], [4.06, 6.83, 31.38], [2.33, 0.19, 31.76], [7.88, 0.0, 7.2], [6.48, 1.54, 7.46], [9.29, 3.74, 7.46], [5.26, 0.0, 8.8], [7.89, 2.63, 8.84], [6.62, 3.93, 10.19], [9.16, 1.35, 10.19], [5.27, 2.63, 11.47], [7.89, 0.0, 11.5], [9.25, 3.99, 12.79], [6.54, 1.28, 12.79], [7.89, 2.63, 14.14], [5.26, 0.0, 14.14], [9.25, 1.28, 15.48], [6.54, 3.99, 15.48], [7.89, 0.0, 16.78], [5.26, 2.63, 16.78], [6.62, 1.36, 18.08], [9.17, 3.91, 18.08], [5.26, 0.0, 19.43], [7.89, 2.63, 19.43], [6.62, 3.91, 20.77], [9.17, 1.36, 20.77], [5.26, 2.63, 22.07], [7.89, 0.0, 22.07], [9.25, 3.99, 23.37], [6.54, 1.28, 23.37], [7.89, 2.63, 24.72], [5.26, 0.0, 24.72], [9.25, 1.28, 26.06], [6.54, 3.99, 26.06], [7.92, 10.5, 27.36], [5.26, 2.63, 27.36], [6.62, 1.33, 28.61], [9.17, 3.91, 28.64], [5.28, 10.47, 29.98], [7.84, 2.64, 29.96], [6.47, 3.76, 31.34], [9.27, 1.6, 31.29], [7.75, 5.25, 32.25], [7.88, 5.27, 7.2], [6.48, 6.8, 7.46], [9.29, 9.0, 7.46], [5.26, 5.27, 8.8], [7.89, 7.9, 8.84], [6.62, 9.19, 10.19], [9.16, 6.61, 10.19], [5.27, 7.89, 11.47], [7.89, 5.27, 11.5], [9.25, 9.25, 12.79], [6.54, 6.54, 12.79], [7.89, 7.89, 14.14], [5.26, 5.26, 14.14], [9.25, 6.54, 15.48], [6.54, 9.25, 15.48], [7.89, 5.26, 16.78], [5.26, 7.89, 16.78], [6.62, 6.62, 18.08], [9.17, 9.17, 18.08], [5.26, 5.26, 19.43], [7.89, 7.89, 19.43], [6.62, 9.17, 20.77], [9.17, 6.62, 20.77], [5.26, 7.89, 22.07], [7.89, 5.26, 22.07], [9.25, 9.25, 23.37], [6.54, 6.54, 23.37], [7.89, 7.89, 24.72], [5.26, 5.26, 24.72], [9.25, 6.54, 26.06], [6.54, 9.25, 26.06], [7.89, 5.28, 27.36], [5.25, 7.9, 27.37], [6.59, 6.6, 28.66], [9.18, 9.16, 28.66], [5.24, 5.28, 30.08], [7.86, 7.9, 30.0], [6.58, 9.13, 31.34], [9.17, 6.64, 31.31], [8.33, 10.33, 31.98], [0.6, 6.91, 53.28], [0.28, 6.8, 51.68], [2.98, 5.6, 50.72], [4.69, 2.85, 51.13], [8.59, 3.25, 50.21], [9.74, 5.71, 50.87], [0.07, 3.35, 50.66], [7.5, 5.19, 50.64], [3.95, 4.19, 50.28], [1.01, 7.77, 50.4], [7.35, 7.38, 50.34], [0.22, 1.32, 50.03], [3.02, 7.56, 49.73], [4.56, 1.03, 49.65], [5.55, 9.62, 49.92], [2.71, 10.22, 49.66], [2.81, 3.22, 49.32], [5.37, 4.95, 49.47], [1.29, 0.47, 48.98], [6.62, 8.44, 49.19], [0.21, 3.98, 48.62], [7.96, 5.35, 48.52], [0.07, 10.0, 48.16], [7.96, 9.22, 48.29], [8.46, 0.87, 48.15], [10.03, 7.92, 48.16], [9.27, 4.45, 47.76], [1.96, 1.36, 47.6], [5.73, 7.55, 47.9], [1.81, 7.66, 47.82], [6.24, 1.18, 47.82], [5.75, 5.38, 47.38], [2.24, 3.51, 47.29], [3.6, 5.79, 47.33], [4.4, 3.12, 47.08], [8.67, 3.05, 46.88], [9.94, 5.76, 46.79], [5.35, 1.82, 46.43], [2.73, 7.03, 46.43], [8.51, 0.43, 46.03], [10.11, 8.39, 46.03], [3.62, 8.37, 45.72], [4.49, 0.45, 45.72], [5.78, 8.77, 45.56], [2.32, 0.05, 45.56], [9.31, 9.67, 45.13], [6.26, 2.58, 45.14], [1.85, 6.25, 45.14], [2.21, 2.21, 45.12], [5.89, 6.61, 45.12], [8.41, 2.68, 44.7], [10.21, 6.14, 44.7], [0.09, 3.98, 44.54], [8.01, 4.84, 44.54], [8.04, 8.87, 44.23], [0.07, 10.47, 44.23], [6.67, 5.73, 43.82], [1.43, 3.09, 43.82], [5.39, 9.02, 43.43], [2.71, 10.33, 43.43], [5.4, 4.79, 43.06], [2.7, 4.03, 43.06], [3.16, 6.15, 42.93], [4.94, 2.67, 42.92], [4.05, 9.67, 42.51], [7.35, 6.65, 42.49], [0.76, 2.16, 42.49], [7.07, 2.44, 42.52], [1.03, 6.38, 42.53], [0.53, 0.03, 42.1], [7.58, 8.78, 42.1], [8.93, 0.5, 41.96], [9.7, 8.33, 41.96], [3.4, 8.33, 41.59], [4.7, 0.49, 41.59], [0.11, 7.06, 41.2], [8.0, 1.76, 41.2], [3.25, 5.69, 40.79], [4.85, 3.13, 40.79], [8.88, 3.1, 40.48], [9.75, 5.72, 40.48], [0.52, 3.51, 40.32], [7.58, 5.31, 40.32], [4.05, 4.41, 39.89], [0.99, 7.84, 39.9], [7.11, 0.98, 39.9], [7.47, 7.47, 39.88], [0.62, 1.35, 39.88], [3.15, 7.94, 39.46], [4.95, 0.88, 39.46], [5.36, 9.24, 39.3], [2.74, 10.11, 39.3], [2.73, 3.63, 39.04], [5.3, 5.21, 38.92], [1.4, 0.46, 38.58], [6.72, 8.4, 38.59], [0.07, 3.68, 38.2], [7.92, 5.08, 38.14], [0.13, 10.0, 37.92], [8.11, 9.33, 38.14], [8.41, 0.89, 37.67], [10.2, 7.92, 37.83], [9.29, 4.4, 37.28], [2.01, 1.4, 37.18], [6.07, 7.72, 37.07], [1.82, 7.78, 37.22], [6.31, 1.37, 37.47], [5.67, 5.13, 36.82], [2.22, 3.65, 36.9], [3.61, 5.74, 36.61], [4.41, 3.16, 36.87], [8.65, 3.08, 36.33], [10.11, 5.67, 36.41], [5.41, 1.9, 36.06], [2.73, 7.1, 35.89], [7.78, 10.49, 35.68], [9.77, 8.28, 35.72], [3.78, 8.29, 35.17], [4.67, 0.41, 35.49], [5.75, 9.06, 35.26], [1.89, 0.5, 34.99], [9.24, 9.79, 34.92], [6.15, 2.94, 34.91], [1.77, 6.4, 34.59], [2.29, 2.64, 34.7], [8.22, 3.06, 34.24], [9.93, 6.32, 34.37], [10.43, 3.97, 33.89], [7.98, 5.17, 34.26], [8.97, 9.17, 33.36], [10.32, 0.6, 35.32], [1.19, 2.96, 33.31], [1.05, 1.25, 32.96]], "relaxed_positions_A": [[2.62, 0.0, 7.2], [1.22, 1.54, 7.46], [4.03, 3.74, 7.46], [10.52, 0.0, 8.8], [2.63, 2.63, 8.84], [1.36, 3.93, 10.19], [3.9, 1.35, 10.19], [0.0, 2.63, 11.47], [2.63, 0.0, 11.5], [3.99, 3.99, 12.79], [1.28, 1.28, 12.79], [2.63, 2.63, 14.14], [0.0, 0.0, 14.14], [3.99, 1.28, 15.48], [1.28, 3.99, 15.48], [2.63, 0.0, 16.78], [0.0, 2.63, 16.78], [1.36, 1.36, 18.08], [3.91, 3.91, 18.08], [0.0, 0.0, 19.43], [2.63, 2.63, 19.43], [1.36, 3.91, 20.77], [3.91, 1.36, 20.77], [0.0, 2.63, 22.07], [2.63, 0.0, 22.07], [3.99, 3.99, 23.37], [1.28, 1.28, 23.37], [2.63, 2.63, 24.72], [0.0, 0.0, 24.72], [3.99, 1.28, 26.06], [1.28, 3.99, 26.06], [2.59, 0.04, 27.36], [0.02, 2.61, 27.37], [1.35, 1.36, 28.73], [3.92, 3.91, 28.65], [10.49, 10.49, 30.1], [2.77, 2.56, 30.02], [1.72, 4.09, 31.41], [4.07, 1.39, 31.39], [2.75, 6.4, 32.99], [2.62, 5.27, 7.2], [1.22, 6.8, 7.46], [4.03, 9.0, 7.46], [10.52, 5.27, 8.8], [2.63, 7.9, 8.84], [1.36, 9.19, 10.19], [3.9, 6.61, 10.19], [0.0, 7.89, 11.47], [2.63, 5.27, 11.5], [3.99, 9.25, 12.79], [1.28, 6.54, 12.79], [2.63, 7.89, 14.14], [0.0, 5.26, 14.14], [3.99, 6.54, 15.48], [1.28, 9.25, 15.48], [2.63, 5.26, 16.78], [0.0, 7.89, 16.78], [1.36, 6.62, 18.08], [3.91, 9.17, 18.08], [0.0, 5.26, 19.43], [2.63, 7.89, 19.43], [1.36, 9.17, 20.77], [3.91, 6.62, 20.77], [0.0, 7.89, 22.07], [2.63, 5.26, 22.07], [3.99, 9.25, 23.37], [1.28, 6.54, 23.37], [2.63, 7.89, 24.72], [0.0, 5.26, 24.72], [3.99, 6.54, 26.06], [1.28, 9.25, 26.06], [2.64, 5.25, 27.34], [0.02, 7.87, 27.38], [1.38, 6.57, 28.68], [3.86, 9.17, 28.64], [10.43, 5.31, 29.98], [2.63, 7.9, 30.04], [1.2, 8.92, 31.42], [4.06, 6.81, 31.37], [2.34, 0.16, 31.79], [7.88, 0.0, 7.2], [6.48, 1.54, 7.46], [9.29, 3.74, 7.46], [5.26, 0.0, 8.8], [7.89, 2.63, 8.84], [6.62, 3.93, 10.19], [9.16, 1.35, 10.19], [5.27, 2.63, 11.47], [7.89, 0.0, 11.5], [9.25, 3.99, 12.79], [6.54, 1.28, 12.79], [7.89, 2.63, 14.14], [5.26, 0.0, 14.14], [9.25, 1.28, 15.48], [6.54, 3.99, 15.48], [7.89, 0.0, 16.78], [5.26, 2.63, 16.78], [6.62, 1.36, 18.08], [9.17, 3.91, 18.08], [5.26, 0.0, 19.43], [7.89, 2.63, 19.43], [6.62, 3.91, 20.77], [9.17, 1.36, 20.77], [5.26, 2.63, 22.07], [7.89, 0.0, 22.07], [9.25, 3.99, 23.37], [6.54, 1.28, 23.37], [7.89, 2.63, 24.72], [5.26, 0.0, 24.72], [9.25, 1.28, 26.06], [6.54, 3.99, 26.06], [7.92, 10.51, 27.35], [5.26, 2.63, 27.35], [6.62, 1.34, 28.62], [9.17, 3.92, 28.63], [5.28, 10.48, 29.98], [7.84, 2.66, 29.96], [6.47, 3.77, 31.36], [9.26, 1.6, 31.31], [7.75, 5.28, 32.3], [7.88, 5.27, 7.2], [6.48, 6.8, 7.46], [9.29, 9.0, 7.46], [5.26, 5.27, 8.8], [7.89, 7.9, 8.84], [6.62, 9.19, 10.19], [9.16, 6.61, 10.19], [5.27, 7.89, 11.47], [7.89, 5.27, 11.5], [9.25, 9.25, 12.79], [6.54, 6.54, 12.79], [7.89, 7.89, 14.14], [5.26, 5.26, 14.14], [9.25, 6.54, 15.48], [6.54, 9.25, 15.48], [7.89, 5.26, 16.78], [5.26, 7.89, 16.78], [6.62, 6.62, 18.08], [9.17, 9.17, 18.08], [5.26, 5.26, 19.43], [7.89, 7.89, 19.43], [6.62, 9.17, 20.77], [9.17, 6.62, 20.77], [5.26, 7.89, 22.07], [7.89, 5.26, 22.07], [9.25, 9.25, 23.37], [6.54, 6.54, 23.37], [7.89, 7.89, 24.72], [5.26, 5.26, 24.72], [9.25, 6.54, 26.06], [6.54, 9.25, 26.06], [7.88, 5.28, 27.36], [5.24, 7.91, 27.36], [6.58, 6.61, 28.65], [9.18, 9.16, 28.66], [5.24, 5.27, 30.06], [7.84, 7.91, 29.99], [6.56, 9.13, 31.34], [9.15, 6.66, 31.31], [8.32, 10.34, 32.0], [0.6, 6.91, 53.25], [0.29, 6.81, 51.66], [2.99, 5.6, 50.7], [4.69, 2.85, 51.11], [8.59, 3.25, 50.19], [9.75, 5.71, 50.84], [0.08, 3.35, 50.63], [7.51, 5.19, 50.62], [3.96, 4.19, 50.25], [1.01, 7.77, 50.37], [7.36, 7.38, 50.31], [0.23, 1.32, 50.01], [3.02, 7.56, 49.7], [4.56, 1.03, 49.63], [5.56, 9.62, 49.9], [2.72, 10.22, 49.64], [2.82, 3.22, 49.29], [5.38, 4.95, 49.45], [1.29, 0.47, 48.96], [6.63, 8.44, 49.17], [0.22, 3.98, 48.59], [7.96, 5.35, 48.5], [0.08, 10.0, 48.14], [7.97, 9.23, 48.27], [8.47, 0.87, 48.13], [10.03, 7.92, 48.13], [9.28, 4.45, 47.74], [1.96, 1.36, 47.57], [5.74, 7.55, 47.88], [1.81, 7.66, 47.79], [6.25, 1.18, 47.79], [5.76, 5.38, 47.36], [2.25, 3.51, 47.27], [3.61, 5.79, 47.3], [4.41, 3.12, 47.06], [8.67, 3.05, 46.85], [9.95, 5.76, 46.77], [5.36, 1.82, 46.41], [2.74, 7.03, 46.41], [8.52, 0.43, 46.0], [10.12, 8.39, 46.0], [3.62, 8.37, 45.69], [4.49, 0.45, 45.7], [5.79, 8.77, 45.54], [2.33, 0.05, 45.54], [9.32, 9.67, 45.11], [6.26, 2.58, 45.12], [1.85, 6.25, 45.12], [2.22, 2.21, 45.1], [5.89, 6.61, 45.09], [8.42, 2.68, 44.68], [10.22, 6.14, 44.68], [0.1, 3.98, 44.52], [8.01, 4.84, 44.52], [8.04, 8.87, 44.21], [0.07, 10.47, 44.21], [6.68, 5.73, 43.8], [1.44, 3.09, 43.8], [5.4, 9.02, 43.41], [2.72, 10.33, 43.41], [5.41, 4.79, 43.03], [2.71, 4.03, 43.04], [3.17, 6.15, 42.9], [4.95, 2.67, 42.9], [4.06, 9.67, 42.49], [7.36, 6.65, 42.47], [0.76, 2.16, 42.47], [7.07, 2.44, 42.5], [1.04, 6.38, 42.5], [0.54, 0.03, 42.07], [7.58, 8.78, 42.07], [8.94, 0.5, 41.94], [9.7, 8.33, 41.93], [3.41, 8.33, 41.57], [4.71, 0.49, 41.57], [0.11, 7.06, 41.17], [8.0, 1.76, 41.17], [3.26, 5.69, 40.76], [4.86, 3.13, 40.76], [8.89, 3.1, 40.45], [9.76, 5.72, 40.45], [0.53, 3.51, 40.3], [7.59, 5.31, 40.3], [4.06, 4.41, 39.87], [1.0, 7.84, 39.88], [7.12, 0.98, 39.87], [7.48, 7.47, 39.86], [0.63, 1.35, 39.85], [3.16, 7.94, 39.43], [4.96, 0.88, 39.43], [5.36, 9.24, 39.28], [2.75, 10.11, 39.28], [2.73, 3.63, 39.03], [5.31, 5.2, 38.91], [1.41, 0.46, 38.55], [6.73, 8.41, 38.56], [0.07, 3.67, 38.2], [7.94, 5.1, 38.14], [0.14, 9.99, 37.9], [8.13, 9.35, 38.14], [8.42, 0.9, 37.63], [10.19, 7.91, 37.8], [9.3, 4.4, 37.27], [2.01, 1.42, 37.17], [6.09, 7.72, 37.04], [1.81, 7.77, 37.23], [6.32, 1.37, 37.46], [5.68, 5.13, 36.8], [2.23, 3.65, 36.87], [3.63, 5.76, 36.64], [4.41, 3.15, 36.87], [8.64, 3.09, 36.33], [10.14, 5.67, 36.41], [5.41, 1.91, 36.05], [2.74, 7.1, 35.9], [7.78, 10.49, 35.68], [9.79, 8.28, 35.71], [3.76, 8.34, 35.23], [4.69, 0.41, 35.47], [5.75, 9.07, 35.22], [1.88, 0.5, 34.96], [9.24, 9.79, 34.92], [6.16, 2.99, 34.93], [1.81, 6.37, 34.6], [2.32, 2.64, 34.7], [8.22, 3.07, 34.22], [9.97, 6.29, 34.35], [10.45, 3.97, 33.95], [7.99, 5.19, 34.32], [8.95, 9.16, 33.37], [10.31, 0.61, 35.32], [1.2, 2.98, 33.3], [1.05, 1.26, 32.99]], "largest_force_eV_per_A": 0.054}, "notes_on_the_results": {"warnings": ["Cu₂ZnGeS₄'s bare levels, and so the dipole, are those of its partly filled plane, and may be far from a real surface's. So may the line-up, where the crystals hardly bond.", "Bi₄Ge₃O₁₂'s bare levels, and so the dipole, are those of its partly filled plane, and may be far from a real surface's. So may the line-up, where the crystals hardly bond.", "The joined cell has rearranged, moving an atom of O in Bi₄Ge₃O₁₂ by 1.7 Å, and another search could end elsewhere.", "The crystals have begun to react or mix, and the values include that. These atoms have lost at least half of their shortest bonds to their own crystal, and are bonded to the other: 1 Cu of Cu₂ZnGeS₄ (from S to O).", "Alone, the slab of Bi₄Ge₃O₁₂ has rearranged, moving an atom of O by 3.0 Å. Its bare levels are that slab's, and the work is measured against it.", "The joined cell is the search's own, and wasn't started again from the lower bare film, so it may not be the lowest. A lower one would have a higher work, and could have another line-up and dipole.", "The comparison with measurements had each search's own bare slabs and joined cell, so it doesn't test a work that is found this way.", "The comparison with measurements had no search of the whole zone, and took every spin–orbit shift from r²SCAN, so it doesn't test how the edges of Bi₄Ge₃O₁₂ are found here."], "why_null": "Values of interface_dipole_eV that aren't known to be sound are left out."}, "run_times": ["structure search with the learned potential PET-MAD and D3 (293 atoms): 893 s on 16 vCPUs (AMD EPYC).", "r²SCAN+rVV10 potentials and edges of a bulk crystal in our DFT code, 2 runs (8 to 38 atoms): 7 to 28 s each on 16 vCPUs (AMD EPYC).", "HSE06 band edges of a bulk crystal in our DFT code (8 atoms): 18 s on 16 vCPUs (AMD EPYC).", "HSE06 band edges of a bulk crystal in our DFT code (38 atoms): 45 s on 60 vCPUs (AMD EPYC).", "r²SCAN+rVV10 relaxation of a slab in our DFT code, 3 runs (133 to 293 atoms): 208 to 2,457 s each on 16 vCPUs (AMD EPYC, Intel Xeon).", "r²SCAN+rVV10 single point of a slab in our DFT code, 3 runs (133 to 293 atoms): 49 to 478 s each on 16 vCPUs (AMD EPYC).", "r²SCAN+rVV10 relaxation of the film that starts from the table's slab in our DFT code (133 atoms): 191 s on 16 vCPUs (Intel Xeon).", "r²SCAN+rVV10 single point of the film that starts from the table's slab in our DFT code (133 atoms): 180 s on 16 vCPUs (Intel Xeon).", "HSE06 band edges of Cu₂ZnGeS₄, at listed points and over the zone, in our DFT code (8 atoms): 19 s on 16 vCPUs (Intel Xeon).", "HSE06 band edges of Bi₄Ge₃O₁₂, at listed points and over the zone, in our DFT code (38 atoms): 43 s on 16 vCPUs (AMD EPYC).", "HSE06 band edges of Bi₄Ge₃O₁₂ over the zone, without and with spin–orbit coupling, each started from r²SCAN, in our DFT code (38 atoms): 4,048 s on 16 vCPUs (Intel Xeon)."]}